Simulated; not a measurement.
{"material": "Fddd Ag₂SeO₄(011) on F-43m InP(110)", "family": "junctions of semiconductors and insulators", "design": {"substrate": "InP", "film": "Ag2SeO4", "fit": 1}, "method": "One abrupt interface between two stoichiometric slabs in vacuum, at 0 K, with the film strained to the substrate. Indices are on the axes of each space group's standard setting. Each crystal was relaxed beforehand in r²SCAN+rVV10 in VASP. The learned potential PET-MAD ranked its faces and endings, and with D3 chose the arrangement, and but for magnetic metals and some other magnets set the film's thinning and inner displacements and each slab's far face, which DFT holds as they are. r²SCAN+rVV10 in our DFT code (PAW, 480 eV, dipole correction) relaxed up to 6 Å on each side of the interface, and the same atoms of each slab alone, for up to three pairs of endings. The values are those of the pair with the highest work of separation less the cost of its two cuts, which is the potential's less what the bare slabs gain in DFT. Band edges are those of the unstrained bulk crystals in HSE06, plus any spin–orbit shift from r²SCAN in VASP, lined up by the atoms' potentials in each slab's middle, and followed to the interface along any field there.", "check_against_measurements": {"summary": "The valence offsets were compared with published measurements on 103 pairs, whatever face was measured, and the conduction offsets on 40, many of them derived from measured gaps. They were 0.91 and 0.93 eV off (root mean square). Half of the valence offsets were within 0.38 eV, but 19 missed by over 1 eV, and the worst by 3.9 eV. Sorted afterwards, those with a face that is said to be made neutral by a partly filled plane, or with a warning of a field, did no better than predicting no change, and those with a gap of over 6 eV were about 1.2 eV off. The work and the dipole are unchecked. About a fifth of the library was added after this comparison: most of its magnets, ordered alloys and semimetals, every crystal of over 24 atoms, and those with Pr, Nd or a noble gas.", "properties": {"valence offset": {"bar": "missed, with a mean error in a change of 0.92 eV, against a bar of 0.35 and 1.76 for predicting no change", "least_change_taken_as_resolved": "0.95 eV"}, "conduction offset": {"bar": "missed, with a mean error in a change of 0.70 eV, against a bar of 0.35 and 1.42 for predicting no change", "least_change_taken_as_resolved": "0.95 eV"}}}, "known_limit": "Our DFT code often warns that a k-mesh, which is shifted off Γ, lacks the crystal's symmetry. For 107 bulk crystals with that warning, the HSE06 gaps were within 0.1 eV of VASP's. Its effect on the slabs is untested.", "warnings": ["Nothing tests how far the two crystals would react in time, or whether this interface could be grown. Other faces, endings or oxygen contents can give very different values."], "caution": "Some of these results are doubtful; see the notes after them.", "substrate": {"formula": "InP", "space_group": "F-43m", "lattice_lengths_A": [5.886, 5.886, 5.886], "face": "(110)", "cells_in_the_ending": 1, "outer_planes_before_relaxing": "InP, InP at 2.1 Å", "on_the_relaxed_bare_face": "each element's outermost atom lies at a depth of 0.0 Å for P and 0.7 Å for In", "hse06_gap_eV": 1.38, "r2scan_rvv10_gap_without_spin_orbit_coupling_eV": 1.06, "spin_orbit_coupling_included": true, "bare_ionisation_energy_eV": 5.62, "bare_electron_affinity_eV": 4.23}, "film": {"formula": "Ag2SeO4", "space_group": "Fddd", "lattice_lengths_A": [5.957, 10.39, 12.924], "face": "(011)", "cells_in_the_ending": 1, "outer_planes_before_relaxing": "Ag₂O₂, Se₂O₂ at 1.4 Å, O₂ at 1.7 Å, Ag₂O₂ at 2.9 Å", "on_the_relaxed_bare_face": "each element's outermost atom lies at a depth of 0.0 Å for O, 0.5 Å for Ag and 1.3 Å for Se", "note": "The lattice lengths are the unstrained crystal's, and the bare levels the strained film's.", "hse06_gap_eV": 2.03, "r2scan_rvv10_gap_without_spin_orbit_coupling_eV": 0.72, "spin_orbit_coupling_included": true, "bare_ionisation_energy_eV": 7.07, "bare_electron_affinity_eV": 5.04}, "fit": "1 cell of Ag₂SeO₄(011) on 2 of InP(110), with [100] along [001], in 49.0 Å² and 128 atoms; the film is strained by +0.4% and −1.2% in the plane and +0.7% along its normal", "values": {"valence_offset_eV": -1.46, "conduction_offset_eV": -0.81, "work_of_separation_J_per_m2": 1.14, "shortest_distance_across_A": 2.18, "interface_dipole_eV": -0.0, "alignment": "staggered (type II), with the lower conduction edge in Ag₂SeO₄ and the higher valence edge in InP"}, "standard_errors": {"valence_offset_eV": 0.2, "conduction_offset_eV": 0.2, "interface_dipole_eV": 0.2}, "definitions": {"valence_offset_eV": "The film's valence edge less the substrate's.", "conduction_offset_eV": "The film's conduction edge less the substrate's.", "work_of_separation_J_per_m2": "The energy to part the interface into two relaxed slabs, with the film still strained.", "shortest_distance_across_A": "The shortest distance between an atom of the substrate and one of the film.", "interface_dipole_eV": "How far joining raises the film's levels against the substrate's, from where a common vacuum level puts them.", "standard_errors": "Rough allowances for tied endings, a field in a slab, charge in r²SCAN's bands or a semimetal's gap on the k-mesh. They aren't statistical, and leave out the method's own error."}, "search": ["the learned potential PET-MAD, with D3's dispersion, relaxed 32 placings, and has a work of separation of 1.15 J/m² for this one", "InP ends, before relaxing and in one cell of its face, in InP, InP at 2.1 Å", "Ag₂SeO₄ ends, before relaxing and in one cell of its face, in Ag₂O₂, Se₂O₂ at 1.4 Å, O₂ at 1.7 Å, Ag₂O₂ at 2.9 Å"], "other_endings": [], "bonding": "shortest distance across 2.18 Å (O–In, the film's atom first); contacts within 1.17 times their covalent radii and 0.7 Å of both atoms' shortest: O–In 4.1 per nm² at 2.18–2.31 Å, Ag–P 4.1 per nm² at 2.32–2.37 Å", "structure": {"cell_A": [[0.0, 5.886, 0.0], [-8.324, 0.0, 0.0], [0.0, 0.0, 60.48]], "symbols": "In P In P In P In P In P In P In P In P In P In P In P In P In P In P In P In P In P In P In P In P In P In P Ag Ag O O O O Se Se O O O O Ag Ag Ag Ag O O O O Se Se O O O O Ag Ag Ag Ag O O O O Se Se O O O O Ag Ag Ag Ag O O O O Se Se O O O O Ag Ag Ag Ag O O O O Se Se O O O O Ag Ag Ag Ag O O O O Se Se O O O O Ag Ag", "substrate_atoms": 44, "positions_from_the_learned_potential_A": [[-4.16, 5.47, 7.79], [-2.08, 4.23, 7.13], [-2.08, 2.93, 9.35], [-4.16, 1.47, 9.45], [-4.16, 5.87, 11.54], [-2.08, 4.38, 11.48], [-2.08, 2.94, 13.59], [-4.16, 1.47, 13.59], [-4.16, 0.0, 15.67], [-2.08, 4.41, 15.67], [-2.08, 2.94, 17.75], [-4.16, 1.47, 17.75], [-4.16, 0.0, 19.83], [-2.08, 4.41, 19.83], [-2.08, 2.94, 21.91], [-4.16, 1.47, 21.91], [-4.17, 0.02, 24.01], [-2.09, 4.42, 23.97], [-2.1, 2.98, 26.07], [-4.16, 1.48, 26.1], [-4.16, 5.67, 28.04], [-2.06, 4.32, 28.19], [-0.0, 5.47, 7.79], [-6.24, 4.23, 7.13], [-6.24, 2.93, 9.35], [-8.32, 1.47, 9.45], [-8.32, 5.87, 11.54], [-6.24, 4.38, 11.48], [-6.24, 2.94, 13.59], [0.0, 1.47, 13.59], [0.0, 0.0, 15.67], [-6.24, 4.41, 15.67], [-6.24, 2.94, 17.75], [0.0, 1.47, 17.75], [0.0, 0.0, 19.83], [-6.24, 4.41, 19.83], [-6.24, 2.94, 21.91], [0.0, 1.47, 21.91], [-0.01, 5.88, 24.0], [-6.24, 4.42, 23.97], [-6.24, 2.93, 26.05], [-0.02, 1.52, 26.06], [-0.08, 5.83, 28.03], [-6.33, 4.43, 28.05], [-3.61, 1.4, 52.84], [-7.79, 5.77, 52.84], [-4.44, 3.32, 53.35], [-0.3, 3.85, 53.33], [-7.1, 1.87, 52.26], [-2.92, 5.3, 52.26], [-4.27, 4.34, 52.07], [-0.11, 2.84, 52.05], [-5.59, 5.31, 51.92], [-1.44, 1.87, 51.87], [-8.26, 3.7, 50.63], [-4.11, 3.48, 50.64], [-1.33, 5.72, 50.5], [-5.5, 1.46, 50.52], [-6.3, 4.36, 49.49], [-2.17, 2.87, 49.47], [-7.68, 0.45, 49.3], [-3.55, 0.87, 49.29], [-2.04, 4.92, 48.1], [-6.23, 2.36, 48.11], [-7.58, 1.4, 47.94], [-3.42, 5.82, 47.93], [-0.64, 2.3, 47.77], [-4.77, 4.85, 47.76], [-3.3, 0.86, 46.55], [-7.47, 0.49, 46.55], [-4.62, 2.86, 46.43], [-0.45, 4.33, 46.44], [-1.32, 1.42, 45.37], [-5.5, 5.84, 45.36], [-2.65, 3.42, 45.24], [-6.8, 3.79, 45.24], [-5.31, 1.98, 44.02], [-1.17, 5.3, 44.04], [-2.52, 4.34, 43.87], [-6.69, 2.88, 43.85], [-3.9, 5.24, 43.7], [-8.04, 1.91, 43.69], [-6.57, 3.8, 42.48], [-2.41, 3.43, 42.48], [-7.89, 5.8, 42.35], [-3.72, 1.38, 42.36], [-4.59, 4.36, 41.29], [-0.44, 2.89, 41.28], [-5.92, 0.48, 41.17], [-1.74, 0.84, 41.17], [-0.25, 4.92, 39.95], [-4.44, 2.36, 39.96], [-5.79, 1.4, 39.79], [-1.63, 5.82, 39.78], [-7.17, 2.3, 39.62], [-2.98, 4.85, 39.61], [-1.51, 0.86, 38.4], [-5.68, 0.49, 38.4], [-2.84, 2.86, 38.28], [-6.98, 4.33, 38.29], [-7.85, 1.42, 37.22], [-3.71, 5.84, 37.21], [-0.86, 3.42, 37.09], [-5.01, 3.79, 37.09], [-3.52, 1.98, 35.87], [-7.71, 5.3, 35.88], [-0.73, 4.34, 35.72], [-4.9, 2.88, 35.7], [-2.12, 5.24, 35.55], [-6.25, 1.91, 35.53], [-4.81, 3.84, 34.36], [-0.64, 3.39, 34.35], [-6.19, 5.89, 34.05], [-1.99, 1.29, 34.15], [-2.78, 4.19, 33.2], [-7.01, 3.16, 33.21], [-4.33, 5.79, 32.43], [-0.05, 1.12, 32.74], [-7.04, 5.01, 31.56], [-2.8, 2.07, 31.9], [-4.18, 1.23, 31.48], [-0.07, 0.06, 31.47], [-5.54, 2.15, 31.72], [-1.44, 5.05, 31.44], [-0.01, 0.98, 30.03], [-4.06, 0.99, 29.84], [-1.62, 2.86, 30.0], [-6.31, 3.11, 29.93]], "relaxed_positions_A": [[-4.16, 5.47, 7.79], [-2.08, 4.23, 7.13], [-2.08, 2.93, 9.35], [-4.16, 1.47, 9.45], [-4.16, 5.87, 11.54], [-2.08, 4.38, 11.48], [-2.08, 2.94, 13.59], [-4.16, 1.47, 13.59], [-4.16, 0.0, 15.67], [-2.08, 4.41, 15.67], [-2.08, 2.94, 17.75], [-4.16, 1.47, 17.75], [-4.16, 0.0, 19.83], [-2.08, 4.41, 19.83], [-2.08, 2.94, 21.91], [-4.16, 1.47, 21.91], [-4.17, 0.03, 24.01], [-2.1, 4.43, 23.98], [-2.1, 2.99, 26.08], [-4.16, 1.47, 26.12], [-4.17, 5.67, 28.05], [-2.06, 4.32, 28.23], [-0.0, 5.47, 7.79], [-6.24, 4.23, 7.13], [-6.24, 2.93, 9.35], [-8.32, 1.47, 9.45], [-8.32, 5.87, 11.54], [-6.24, 4.38, 11.48], [-6.24, 2.94, 13.59], [0.0, 1.47, 13.59], [0.0, 0.0, 15.67], [-6.24, 4.41, 15.67], [-6.24, 2.94, 17.75], [0.0, 1.47, 17.75], [0.0, 0.0, 19.83], [-6.24, 4.41, 19.83], [-6.24, 2.94, 21.91], [0.0, 1.47, 21.91], [-0.01, 5.88, 24.0], [-6.24, 4.42, 23.98], [-6.24, 2.95, 26.07], [-0.02, 1.52, 26.06], [-0.07, 5.82, 28.02], [-6.32, 4.41, 28.13], [-3.63, 1.4, 52.82], [-7.81, 5.77, 52.82], [-4.45, 3.32, 53.33], [-0.31, 3.85, 53.31], [-7.11, 1.87, 52.24], [-2.93, 5.3, 52.24], [-4.28, 4.33, 52.05], [-0.12, 2.84, 52.03], [-5.61, 5.31, 51.9], [-1.45, 1.86, 51.85], [-8.27, 3.7, 50.61], [-4.12, 3.48, 50.62], [-1.34, 5.72, 50.48], [-5.51, 1.46, 50.5], [-6.31, 4.36, 49.47], [-2.18, 2.87, 49.44], [-7.69, 0.45, 49.28], [-3.57, 0.87, 49.27], [-2.05, 4.92, 48.08], [-6.24, 2.36, 48.09], [-7.59, 1.4, 47.92], [-3.43, 5.81, 47.91], [-0.65, 2.29, 47.75], [-4.78, 4.85, 47.74], [-3.31, 0.85, 46.53], [-7.48, 0.49, 46.53], [-4.64, 2.85, 46.41], [-0.46, 4.32, 46.42], [-1.33, 1.41, 45.34], [-5.51, 5.83, 45.33], [-2.66, 3.41, 45.22], [-6.81, 3.78, 45.22], [-5.32, 1.97, 44.0], [-1.19, 5.3, 44.01], [-2.54, 4.34, 43.84], [-6.7, 2.87, 43.83], [-3.92, 5.24, 43.68], [-8.05, 1.91, 43.66], [-6.58, 3.8, 42.45], [-2.43, 3.43, 42.46], [-7.9, 5.8, 42.33], [-3.73, 1.38, 42.34], [-4.6, 4.35, 41.27], [-0.45, 2.89, 41.26], [-5.93, 0.47, 41.15], [-1.75, 0.84, 41.15], [-0.26, 4.92, 39.92], [-4.45, 2.36, 39.94], [-5.8, 1.4, 39.77], [-1.65, 5.81, 39.76], [-7.18, 2.29, 39.6], [-2.99, 4.85, 39.59], [-1.52, 0.85, 38.38], [-5.69, 0.49, 38.38], [-2.85, 2.85, 38.25], [-7.0, 4.32, 38.26], [-7.87, 1.41, 37.19], [-3.72, 5.83, 37.18], [-0.87, 3.41, 37.07], [-5.02, 3.78, 37.07], [-3.53, 1.97, 35.85], [-7.72, 5.3, 35.86], [-0.75, 4.34, 35.69], [-4.91, 2.87, 35.68], [-2.13, 5.24, 35.53], [-6.26, 1.91, 35.51], [-4.82, 3.84, 34.35], [-0.64, 3.39, 34.34], [-6.17, 5.91, 34.01], [-1.98, 1.28, 34.14], [-2.78, 4.15, 33.17], [-7.02, 3.17, 33.16], [-4.31, 5.76, 32.41], [-0.01, 1.08, 32.79], [-7.01, 4.99, 31.57], [-2.78, 2.05, 31.94], [-4.16, 1.22, 31.49], [-0.03, 0.04, 31.5], [-5.51, 2.14, 31.74], [-1.4, 5.03, 31.47], [0.02, 0.99, 30.08], [-4.0, 1.0, 29.86], [-1.6, 2.82, 30.0], [-6.5, 2.96, 29.93]], "largest_force_eV_per_A": 0.071}, "notes_on_the_results": {"warnings": ["In r²SCAN's narrower gaps the two crystals' bands overlap, so charge that passes between them may make the offsets too small.", "The joined cell has rearranged, moving an atom of Ag in Ag₂SeO₄ by 1.9 Å, and another search could end elsewhere."]}, "run_times": ["structure search with the learned potential PET-MAD and D3 (128 atoms): 261 s on 16 vCPUs (Intel Xeon).", "r²SCAN+rVV10 potentials and edges of a bulk crystal in our DFT code, 2 runs (2 to 14 atoms): 7 to 13 s each on 16 vCPUs (AMD EPYC, Intel Xeon).", "HSE06 band edges of a bulk crystal in our DFT code, 2 runs (2 to 14 atoms): 19 to 20 s each on 16 vCPUs (AMD EPYC, Intel Xeon).", "r²SCAN+rVV10 relaxation of a slab in our DFT code, 3 runs (44 to 128 atoms): 44 to 401 s each on 16 vCPUs (AMD EPYC, Intel Xeon).", "r²SCAN+rVV10 single point of a slab in our DFT code, 3 runs (44 to 128 atoms): 27 to 158 s each on 16 vCPUs (AMD EPYC, Intel Xeon)."]}